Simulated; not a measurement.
{"material": "P4/mbm KAlF₄(102) on I-42d AgAlS₂(110)", "family": "junctions of semiconductors and insulators", "design": {"substrate": "AgAlS2", "film": "KAlF4", "fit": 1}, "method": "One abrupt interface between two stoichiometric slabs in vacuum, at 0 K, with the film strained to the substrate. Indices are on the axes of each space group's standard setting. Each crystal was relaxed beforehand in r²SCAN+rVV10 in VASP. The learned potential PET-MAD ranked its faces and endings, and with D3 chose the arrangement, and but for magnetic metals and some other magnets set the film's thinning and inner displacements and each slab's far face, which DFT holds as they are. r²SCAN+rVV10 in our DFT code (PAW, 480 eV, dipole correction) relaxed up to 6 Å on each side of the interface, and the same atoms of each slab alone, for up to three pairs of endings. The values are those of the pair with the highest work of separation less the cost of its two cuts, which is the potential's less what the bare slabs gain in DFT. Band edges are those of the unstrained bulk crystals in HSE06, plus any spin–orbit shift from r²SCAN in VASP, lined up by the atoms' potentials in each slab's middle, and followed to the interface along any field there.", "check_against_measurements": {"summary": "The valence offsets were compared with published measurements on 103 pairs, whatever face was measured, and the conduction offsets on 40, many of them derived from measured gaps. They were 0.91 and 0.93 eV off (root mean square). Half of the valence offsets were within 0.38 eV, but 19 missed by over 1 eV, and the worst by 3.9 eV. Sorted afterwards, those with a face that is said to be made neutral by a partly filled plane, or with a warning of a field, did no better than predicting no change, and those with a gap of over 6 eV were about 1.2 eV off. The work and the dipole are unchecked. About a fifth of the library was added after this comparison: most of its magnets, ordered alloys and semimetals, every crystal of over 24 atoms, and those with Pr, Nd or a noble gas.", "properties": {"valence offset": {"bar": "missed, with a mean error in a change of 0.92 eV, against a bar of 0.35 and 1.76 for predicting no change", "least_change_taken_as_resolved": "0.95 eV"}, "conduction offset": {"bar": "missed, with a mean error in a change of 0.70 eV, against a bar of 0.35 and 1.42 for predicting no change", "least_change_taken_as_resolved": "0.95 eV"}}}, "known_limit": "Our DFT code often warns that a k-mesh, which is shifted off Γ, lacks the crystal's symmetry. For 107 bulk crystals with that warning, the HSE06 gaps were within 0.1 eV of VASP's. Its effect on the slabs is untested.", "warnings": ["Nothing tests how far the two crystals would react in time, or whether this interface could be grown. Other faces, endings or oxygen contents can give very different values."], "caution": "Some of these results are doubtful; see the notes after them.", "substrate": {"formula": "AgAlS2", "space_group": "I-42d", "lattice_lengths_A": [5.707, 5.707, 10.278], "face": "(110)", "cells_in_the_ending": 1, "outer_planes_before_relaxing": "AgAlS, S at 0.4 Å, AgAlS at 2.1 Å, S at 2.4 Å", "on_the_relaxed_bare_face": "each element's outermost atom lies at a depth of 0.0 Å for S, 1.0 Å for Ag and 1.0 Å for Al", "hse06_gap_eV": 3.19, "r2scan_rvv10_gap_without_spin_orbit_coupling_eV": 2.51, "spin_orbit_coupling_included": true, "bare_ionisation_energy_eV": 6.93, "bare_electron_affinity_eV": 3.74}, "film": {"formula": "KAlF4", "space_group": "P4/mbm", "lattice_lengths_A": [4.982, 4.982, 6.124], "face": "(102)", "cells_in_the_ending": 1, "outer_planes_before_relaxing": "KF, F at 0.7 Å, AlF at 1.4 Å, F at 2.0 Å (the cut goes through a plane of KAlF₂, and leaves it partly filled, with KF)", "on_the_relaxed_bare_face": "each element's outermost atom lies at a depth of 0.0 Å for F, 0.5 Å for K and 1.6 Å for Al", "note": "The lattice lengths are the unstrained crystal's, and the bare levels the strained film's.", "hse06_gap_eV": 9.7, "r2scan_rvv10_gap_without_spin_orbit_coupling_eV": 8.24, "spin_orbit_coupling_included": false, "bare_ionisation_energy_eV": 9.83, "bare_electron_affinity_eV": 0.13}, "fit": "2 cells of KAlF₄(102) on 3 of AgAlS₂(110), with [010] along [001], in 124.4 Å² and 276 atoms; the film is strained by +3.5% and +3.2% in the plane and −2.5% along its normal", "values": {"valence_offset_eV": -4.56, "conduction_offset_eV": 1.95, "work_of_separation_J_per_m2": 0.47, "shortest_distance_across_A": 1.77, "interface_dipole_eV": -1.65, "alignment": "straddling (type I), with the lower conduction edge in AgAlS₂ and the higher valence edge in AgAlS₂"}, "standard_errors": {}, "definitions": {"valence_offset_eV": "The film's valence edge less the substrate's.", "conduction_offset_eV": "The film's conduction edge less the substrate's.", "work_of_separation_J_per_m2": "The energy to part the interface into two relaxed slabs, with the film still strained.", "shortest_distance_across_A": "The shortest distance between an atom of the substrate and one of the film.", "interface_dipole_eV": "How far joining raises the film's levels against the substrate's, from where a common vacuum level puts them."}, "search": ["the learned potential PET-MAD, with D3's dispersion, relaxed 64 placings of 2 pairs of endings, and has a work of separation of 0.49 J/m² for this one", "AgAlS₂ ends, before relaxing and in one cell of its face, in AgAlS, S at 0.4 Å, AgAlS at 2.1 Å, S at 2.4 Å", "KAlF₄ ends, before relaxing and in one cell of its face, in KF, F at 0.7 Å, AlF at 1.4 Å, F at 2.0 Å (the cut goes through a plane of KAlF₂, and leaves it partly filled, with KF)"], "other_endings": ["in the same DFT with KAlF₄ ending in KF, F₂ at 1.2 Å, Al at 1.5 Å, F at 2.0 Å (the cut goes through a plane of KAlF₂, and leaves it partly filled, with KF), which ranks 0.05 J/m² behind: valence offset −4.35 eV, conduction offset +2.16 eV, dipole −1.29 eV and work of separation 0.44 J/m², with a bare ionisation energy of 9.98 eV for KAlF₄ and F–Al nearest across (its joined cell's furthest atom, of F, moved 1.19 Å; less sure, for a rearranged bare slab)"], "bonding": "shortest distance across 1.77 Å (F–Al, the film's atom first); contacts within 1.17 times their covalent radii and 0.7 Å of both atoms' shortest: F–Al 2.4 per nm² at 1.77–1.91 Å, Al–S 0.8 per nm² at 2.49 Å, K–S 3.2 per nm² at 2.90–3.44 Å", "structure": {"cell_A": [[-8.083, 6.348, 0.0], [-3.437, -12.696, 0.0], [0.0, 0.0, 50.4]], "symbols": "S Ag Al S S Ag Al S S Ag Al S S Ag Al S S Ag Al S S Ag Al S S Ag Al S S Ag Al S S Ag Al S S Ag Al S S Ag Al S S Ag Al S S Ag Al S S Ag Al S S Ag Al S S Ag Al S S Ag Al S S Ag Al S S Ag Al S S Ag Al S S Ag Al S S Ag Al S S Ag Al S S Ag Al S S Ag Al S S Ag Al S S Ag Al S F K F F Al F F F K Al F F F F K Al F F F F K Al F F F F K Al F F F F K Al F F F F K Al F F F F K Al F F F F K Al F F F F K Al F F F F K Al F F F F K Al F F F F K Al F F F Al F F K F F K F F Al F F F K Al F F F F K Al F F F F K Al F F F F K Al F F F F K Al F F F F K Al F F F F K Al F F F F K Al F F F F K Al F F F F K Al F F F F K Al F F F F K Al F F F Al F F K F", "substrate_atoms": 108, "positions_from_the_learned_potential_A": [[-8.43, 3.83, 6.75], [-4.73, -6.71, 7.73], [-2.02, -3.35, 7.79], [-2.53, -5.47, 7.41], [-3.46, -2.31, 9.13], [-6.01, -3.07, 9.05], [-3.26, -0.05, 9.27], [-7.68, 0.72, 9.52], [-2.83, -5.72, 11.13], [-2.48, -3.21, 11.32], [-4.98, -6.35, 11.31], [-8.19, 4.1, 11.45], [-7.43, 0.93, 13.14], [-3.27, -0.0, 13.32], [-7.31, 3.17, 13.32], [-3.61, -2.52, 13.5], [-8.43, 3.83, 15.16], [-4.99, -6.35, 15.34], [-2.49, -3.17, 15.34], [-2.62, -5.41, 15.52], [-3.39, -2.24, 17.18], [-5.76, -3.17, 17.36], [-3.27, -0.0, 17.36], [-7.65, 0.65, 17.54], [-2.8, -5.69, 19.23], [-2.37, -3.18, 19.35], [-4.95, -6.32, 19.35], [-8.1, 4.11, 19.62], [-7.6, 0.89, 21.15], [-1.94, -5.91, 21.88], [-5.64, -3.19, 21.42], [-3.48, -2.58, 21.61], [-8.26, 3.62, 23.39], [-4.58, -6.38, 23.07], [-2.36, -3.23, 23.48], [-2.74, -5.27, 24.23], [-5.33, -8.87, 6.75], [-6.28, -0.36, 7.73], [-7.0, -9.7, 7.79], [-4.08, 0.88, 7.41], [-8.45, -8.65, 9.13], [-7.55, 3.28, 9.05], [-8.24, -6.4, 9.27], [-1.15, 0.72, 9.52], [-4.38, 0.62, 11.13], [-4.03, 3.14, 11.32], [-6.53, 0.0, 11.31], [-5.1, -8.6, 11.45], [-4.34, -11.76, 13.14], [-8.25, -6.35, 13.32], [-4.21, -9.52, 13.32], [-5.16, 3.83, 13.5], [-5.33, -8.87, 15.16], [-6.53, 0.0, 15.34], [-4.04, 3.17, 15.34], [-4.17, 0.93, 15.52], [-8.38, -8.59, 17.18], [-7.31, 3.17, 17.36], [-8.25, -6.35, 17.36], [-1.12, 0.65, 17.54], [-4.4, 0.61, 19.23], [-4.12, 3.17, 19.41], [-6.56, -0.03, 19.38], [-5.19, -8.55, 19.44], [-4.48, -11.7, 21.11], [-3.41, 0.01, 21.54], [-7.22, 3.09, 21.48], [-5.03, 3.51, 21.75], [-5.42, -8.82, 23.13], [-6.25, -0.08, 22.99], [-3.96, 2.76, 23.74], [-4.08, 0.56, 23.91], [-6.88, -2.52, 6.75], [-7.83, 5.99, 7.73], [-8.55, -3.35, 7.79], [-9.06, -5.47, 7.41], [-10.0, -2.31, 9.13], [-4.46, -9.42, 9.05], [-9.79, -0.05, 9.27], [-6.13, -5.62, 9.52], [-9.36, -5.72, 11.13], [-9.01, -3.21, 11.32], [-11.51, -6.35, 11.31], [-6.65, -2.25, 11.45], [-5.89, -5.41, 13.14], [-9.8, -0.0, 13.32], [-5.76, -3.17, 13.32], [-10.15, -2.52, 13.5], [-6.88, -2.52, 15.16], [0.0, 0.0, 15.34], [-9.03, -3.17, 15.34], [-9.15, -5.41, 15.52], [-9.93, -2.24, 17.18], [-4.21, -9.52, 17.36], [-1.72, -6.35, 17.36], [-6.11, -5.69, 17.54], [-9.36, -5.65, 19.19], [-9.03, -3.14, 19.48], [-11.52, -6.34, 19.38], [-6.63, -2.29, 19.57], [-5.93, -5.43, 21.17], [-8.25, -6.75, 21.26], [-4.34, -9.46, 21.3], [-10.34, -2.14, 21.45], [-6.87, -2.55, 23.2], [-7.82, 5.97, 22.8], [-8.75, -3.37, 22.37], [-9.25, -5.28, 23.1], [-9.58, -5.05, 43.65], [-7.92, 5.22, 43.19], [-7.48, -4.3, 42.1], [-5.73, 3.91, 42.69], [-9.12, -4.91, 42.04], [-8.63, -6.53, 41.5], [-10.96, -5.47, 41.59], [-5.13, 0.26, 41.43], [-6.76, -1.78, 40.98], [-8.65, -8.36, 41.07], [-9.46, -3.81, 40.77], [-7.0, 4.55, 40.61], [-1.23, -0.58, 40.52], [-4.56, -3.07, 40.05], [-6.31, -5.02, 39.58], [-4.63, 0.99, 39.91], [-8.16, -7.86, 39.47], [-4.0, -0.64, 39.34], [-6.27, 0.62, 39.13], [-7.91, -3.07, 38.8], [-9.77, -5.43, 38.54], [-3.95, -2.28, 38.57], [-8.16, 4.9, 38.38], [-5.72, -2.04, 38.06], [-7.99, -0.75, 37.75], [-7.21, -6.45, 37.51], [-5.62, 3.94, 37.28], [-7.34, -2.41, 37.28], [-3.42, -1.54, 37.04], [-6.67, -4.06, 36.8], [-8.96, -2.8, 36.49], [-10.63, -6.55, 36.25], [-4.95, 0.62, 36.01], [-6.67, -5.72, 36.01], [-6.76, -1.72, 35.77], [-8.43, -5.47, 35.52], [-10.71, -4.21, 35.22], [-6.49, 2.79, 34.97], [-4.29, -2.69, 34.74], [-10.05, -5.86, 34.74], [-6.14, -5.0, 34.5], [-9.39, -7.52, 34.25], [-0.15, 0.09, 33.95], [-5.86, -0.49, 33.7], [-7.67, -2.83, 33.47], [-5.95, 3.52, 33.46], [-9.47, -5.18, 33.22], [-7.71, 3.77, 32.98], [-5.95, 1.85, 32.67], [-5.16, -3.84, 32.43], [-7.0, -6.15, 32.19], [-5.29, 0.2, 32.19], [-5.41, 4.24, 31.96], [-4.62, -1.45, 31.71], [-6.9, -0.19, 31.41], [-8.58, -3.94, 31.16], [-10.38, -6.29, 30.92], [-4.62, -3.11, 30.92], [-4.73, 0.86, 30.66], [-6.37, -2.86, 30.39], [-8.66, -1.6, 30.14], [-7.93, -7.27, 29.85], [-6.33, 3.03, 29.74], [-8.04, -3.24, 29.62], [-4.07, -2.38, 29.39], [-7.4, -4.88, 29.1], [-9.69, -3.65, 28.95], [-7.7, 5.21, 28.73], [-5.74, -0.41, 28.55], [-7.35, -6.56, 28.36], [-7.44, -2.5, 28.12], [-9.08, -6.43, 27.72], [-3.33, -11.47, 27.67], [-3.77, -1.09, 26.78], [-5.19, -3.84, 27.14], [-10.85, -6.8, 27.16], [-6.73, -5.87, 26.87], [-6.76, 4.24, 26.49], [-1.13, -0.98, 26.76], [-2.57, -0.44, 25.67], [-10.45, -6.19, 25.62], [-7.04, 1.13, 25.14], [-8.04, -6.99, 25.1], [-5.53, 3.2, 24.62], [-5.53, -8.22, 43.65], [-3.88, 2.04, 43.19], [-3.44, -7.48, 42.1], [-1.69, 0.74, 42.69], [-5.08, -8.08, 42.04], [-4.59, -9.7, 41.5], [-6.92, -8.64, 41.59], [-1.09, -2.91, 41.43], [-2.71, -4.95, 40.98], [-4.61, -11.54, 41.07], [-5.42, -6.98, 40.77], [-2.96, 1.38, 40.61], [-5.27, 2.59, 40.52], [-8.6, 0.1, 40.05], [-2.27, -8.2, 39.58], [-8.67, 4.16, 39.91], [-4.12, -11.03, 39.47], [-8.04, 2.54, 39.34], [-2.23, -2.56, 39.13], [-3.87, -6.25, 38.8], [-5.73, -8.6, 38.54], [-8.0, 0.9, 38.57], [-4.12, 1.73, 38.38], [-1.68, -5.21, 38.06], [-3.94, -3.93, 37.75], [-3.17, -9.62, 37.51], [-1.58, 0.76, 37.28], [-3.3, -5.58, 37.28], [-7.46, 1.63, 37.04], [-2.63, -7.24, 36.8], [-4.91, -5.98, 36.49], [-6.59, -9.73, 36.25], [-0.91, -2.55, 36.01], [-2.63, -8.9, 36.01], [-2.72, -4.9, 35.77], [-4.39, -8.64, 35.52], [-6.67, -7.39, 35.22], [-2.45, -0.38, 34.97], [-8.33, 0.48, 34.74], [-6.01, -9.04, 34.74], [-10.18, -1.82, 34.5], [-5.35, -10.69, 34.25], [-4.19, 3.26, 33.95], [-1.82, -3.66, 33.7], [-3.63, -6.01, 33.47], [-1.91, 0.34, 33.46], [-5.43, -8.35, 33.22], [-3.67, 0.6, 32.98], [-1.91, -1.32, 32.67], [-9.2, -0.66, 32.43], [-2.96, -9.32, 32.19], [-1.25, -2.97, 32.19], [-1.37, 1.07, 31.96], [-8.66, 1.72, 31.71], [-2.86, -3.37, 31.41], [-4.54, -7.12, 31.16], [-6.34, -9.46, 30.92], [-8.66, 0.06, 30.92], [-0.69, -2.3, 30.68], [-2.34, -6.03, 30.41], [-4.62, -4.76, 30.13], [-4.01, -10.33, 29.79], [-2.22, -0.08, 29.67], [-3.97, -6.42, 29.63], [-8.11, 0.77, 29.4], [-3.34, -8.02, 29.06], [-5.61, -6.79, 28.91], [-3.52, 2.12, 28.79], [-1.71, -3.54, 28.63], [-3.3, -9.71, 28.32], [-3.37, -5.63, 28.13], [-4.99, -9.46, 27.51], [-7.31, -8.3, 27.59], [-7.7, 2.15, 27.26], [-9.26, -0.44, 26.9], [-6.71, -9.97, 27.2], [-2.59, -9.03, 26.86], [-2.65, 1.13, 26.63], [-5.1, 2.17, 26.9], [-6.59, 2.54, 25.98], [-6.71, -9.46, 25.45], [-2.74, -2.09, 24.78], [-3.5, -10.37, 24.95], [-1.39, 0.19, 24.59]], "relaxed_positions_A": [[-8.43, 3.83, 6.75], [-4.73, -6.71, 7.73], [-2.02, -3.35, 7.79], [-2.53, -5.47, 7.41], [-3.46, -2.31, 9.13], [-6.01, -3.07, 9.05], [-3.26, -0.05, 9.27], [-7.68, 0.72, 9.52], [-2.83, -5.72, 11.13], [-2.48, -3.21, 11.32], [-4.98, -6.35, 11.31], [-8.19, 4.1, 11.45], [-7.43, 0.93, 13.14], [-3.27, 0.0, 13.32], [-7.31, 3.17, 13.32], [-3.61, -2.52, 13.5], [-8.43, 3.83, 15.16], [-4.99, -6.35, 15.34], [-2.49, -3.17, 15.34], [-2.62, -5.41, 15.52], [-3.39, -2.24, 17.18], [-5.76, -3.17, 17.36], [-3.27, 0.0, 17.36], [-7.65, 0.65, 17.54], [-2.79, -5.7, 19.24], [-2.35, -3.18, 19.32], [-4.94, -6.32, 19.35], [-8.09, 4.11, 19.64], [-7.59, 0.88, 21.16], [-1.93, -5.93, 21.9], [-5.6, -3.2, 21.42], [-3.45, -2.57, 21.61], [-8.23, 3.6, 23.43], [-4.54, -6.42, 23.09], [-2.35, -3.22, 23.48], [-2.74, -5.25, 24.24], [-5.33, -8.87, 6.75], [-6.28, -0.36, 7.73], [-7.0, -9.7, 7.79], [-4.08, 0.88, 7.41], [-8.45, -8.65, 9.13], [-7.55, 3.28, 9.05], [-8.24, -6.4, 9.27], [-1.15, 0.72, 9.52], [-4.38, 0.62, 11.13], [-4.03, 3.14, 11.32], [-6.53, 0.0, 11.31], [-5.1, -8.6, 11.45], [-4.34, -11.76, 13.14], [-8.25, -6.35, 13.32], [-4.21, -9.52, 13.32], [-5.16, 3.83, 13.5], [-5.33, -8.87, 15.16], [-6.53, 0.0, 15.34], [-4.04, 3.17, 15.34], [-4.17, 0.93, 15.52], [-8.38, -8.59, 17.18], [-7.31, 3.17, 17.36], [-8.25, -6.35, 17.36], [-1.12, 0.65, 17.54], [-4.4, 0.61, 19.23], [-4.13, 3.2, 19.42], [-6.55, -0.03, 19.37], [-5.19, -8.55, 19.44], [-4.45, -11.71, 21.13], [-3.41, 0.04, 21.56], [-7.22, 3.08, 21.49], [-5.03, 3.5, 21.76], [-5.42, -8.82, 23.12], [-6.23, -0.11, 22.97], [-3.96, 2.74, 23.74], [-4.09, 0.54, 23.95], [-6.88, -2.52, 6.75], [-7.83, 5.99, 7.73], [-8.55, -3.35, 7.79], [-9.06, -5.47, 7.41], [-10.0, -2.31, 9.13], [-4.46, -9.42, 9.05], [-9.79, -0.05, 9.27], [-6.13, -5.62, 9.52], [-9.36, -5.72, 11.13], [-9.01, -3.21, 11.32], [-11.51, -6.35, 11.31], [-6.65, -2.25, 11.45], [-5.89, -5.41, 13.14], [-9.8, 0.0, 13.32], [-5.76, -3.17, 13.32], [-10.15, -2.52, 13.5], [-6.88, -2.52, 15.16], [0.0, 0.0, 15.34], [-9.03, -3.17, 15.34], [-9.15, -5.41, 15.52], [-9.93, -2.24, 17.18], [-4.21, -9.52, 17.36], [-1.72, -6.35, 17.36], [-6.11, -5.69, 17.54], [-9.36, -5.65, 19.2], [-9.03, -3.13, 19.44], [-11.52, -6.34, 19.39], [-6.62, -2.29, 19.59], [-5.89, -5.43, 21.18], [-8.2, -6.76, 21.22], [-4.33, -9.47, 21.29], [-10.32, -2.16, 21.46], [-6.84, -2.59, 23.21], [-7.81, 5.95, 22.85], [-8.72, -3.39, 22.36], [-9.21, -5.3, 23.09], [-9.61, -5.05, 43.63], [-7.95, 5.21, 43.17], [-7.51, -4.31, 42.08], [-5.76, 3.91, 42.67], [-9.15, -4.92, 42.02], [-8.66, -6.53, 41.48], [-10.99, -5.47, 41.57], [-5.16, 0.26, 41.41], [-6.79, -1.78, 40.96], [-8.68, -8.37, 41.05], [-9.49, -3.81, 40.75], [-7.03, 4.55, 40.59], [-1.26, -0.59, 40.5], [-4.59, -3.08, 40.03], [-6.34, -5.03, 39.56], [-4.66, 0.98, 39.89], [-8.19, -7.86, 39.45], [-4.03, -0.64, 39.32], [-6.3, 0.61, 39.11], [-7.94, -3.08, 38.77], [-9.8, -5.43, 38.51], [-3.98, -2.28, 38.55], [-8.19, 4.9, 38.36], [-5.75, -2.04, 38.04], [-8.02, -0.76, 37.73], [-7.24, -6.45, 37.49], [-5.65, 3.93, 37.26], [-7.37, -2.41, 37.26], [-3.45, -1.55, 37.02], [-6.7, -4.07, 36.78], [-8.99, -2.81, 36.47], [-10.66, -6.56, 36.22], [-4.98, 0.62, 35.99], [-6.7, -5.73, 35.99], [-6.79, -1.73, 35.75], [-8.46, -5.47, 35.5], [-10.74, -4.22, 35.19], [-6.52, 2.79, 34.95], [-4.32, -2.7, 34.72], [-10.08, -5.87, 34.71], [-6.17, -5.0, 34.48], [-9.42, -7.52, 34.23], [-0.18, 0.08, 33.93], [-5.89, -0.49, 33.68], [-7.7, -2.84, 33.44], [-5.98, 3.51, 33.44], [-9.5, -5.18, 33.2], [-7.74, 3.77, 32.96], [-5.98, 1.85, 32.65], [-5.19, -3.84, 32.41], [-7.03, -6.15, 32.17], [-5.32, 0.2, 32.17], [-5.44, 4.24, 31.94], [-4.65, -1.46, 31.69], [-6.93, -0.2, 31.39], [-8.61, -3.95, 31.14], [-10.41, -6.29, 30.9], [-4.65, -3.12, 30.9], [-4.77, 0.86, 30.64], [-6.41, -2.87, 30.39], [-8.69, -1.6, 30.12], [-7.93, -7.28, 29.84], [-6.35, 3.04, 29.66], [-8.05, -3.25, 29.6], [-4.1, -2.39, 29.38], [-7.41, -4.89, 29.11], [-9.7, -3.65, 28.93], [-7.71, 5.22, 28.71], [-5.75, -0.4, 28.48], [-7.36, -6.56, 28.35], [-7.45, -2.5, 28.11], [-9.09, -6.42, 27.73], [-3.35, -11.46, 27.66], [-3.73, -1.11, 26.8], [-5.19, -3.84, 27.02], [-10.85, -6.79, 27.14], [-6.75, -5.85, 26.87], [-6.74, 4.27, 26.48], [-1.12, -0.97, 26.74], [-2.57, -0.42, 25.66], [-10.44, -6.16, 25.61], [-7.01, 1.1, 25.18], [-8.02, -7.0, 25.11], [-5.52, 3.21, 24.62], [-5.56, -8.23, 43.63], [-3.91, 2.04, 43.17], [-3.47, -7.48, 42.08], [-1.72, 0.73, 42.67], [-5.11, -8.09, 42.02], [-4.62, -9.71, 41.48], [-6.95, -8.65, 41.57], [-1.12, -2.91, 41.41], [-2.74, -4.96, 40.96], [-4.64, -11.54, 41.05], [-5.45, -6.99, 40.75], [-2.99, 1.37, 40.59], [-5.3, 2.59, 40.5], [-8.63, 0.1, 40.03], [-2.3, -8.2, 39.56], [-8.7, 4.16, 39.89], [-4.15, -11.04, 39.45], [-8.07, 2.53, 39.32], [-2.26, -2.56, 39.11], [-3.9, -6.25, 38.77], [-5.76, -8.61, 38.51], [-8.03, 0.89, 38.55], [-4.15, 1.72, 38.36], [-1.71, -5.22, 38.04], [-3.97, -3.93, 37.73], [-3.2, -9.63, 37.49], [-1.61, 0.76, 37.26], [-3.33, -5.59, 37.26], [-7.49, 1.63, 37.02], [-2.66, -7.24, 36.78], [-4.94, -5.98, 36.47], [-6.62, -9.73, 36.22], [-0.94, -2.56, 35.99], [-2.66, -8.9, 35.99], [-2.75, -4.9, 35.75], [-4.42, -8.65, 35.5], [-6.7, -7.39, 35.19], [-2.48, -0.39, 34.95], [-8.36, 0.48, 34.72], [-6.04, -9.04, 34.71], [-10.21, -1.83, 34.48], [-5.38, -10.7, 34.23], [-4.22, 3.26, 33.93], [-1.85, -3.67, 33.68], [-3.66, -6.01, 33.44], [-1.94, 0.34, 33.44], [-5.46, -8.36, 33.2], [-3.7, 0.59, 32.96], [-1.94, -1.32, 32.65], [-9.23, -0.67, 32.41], [-2.99, -9.33, 32.17], [-1.28, -2.98, 32.17], [-1.4, 1.06, 31.94], [-8.69, 1.72, 31.69], [-2.89, -3.37, 31.39], [-4.57, -7.12, 31.14], [-6.37, -9.47, 30.9], [-8.69, 0.06, 30.9], [-0.71, -2.3, 30.66], [-2.37, -6.04, 30.41], [-4.65, -4.77, 30.12], [-4.02, -10.33, 29.78], [-2.2, -0.05, 29.55], [-4.0, -6.42, 29.61], [-8.15, 0.77, 29.39], [-3.35, -8.02, 29.05], [-5.63, -6.8, 28.89], [-3.55, 2.15, 28.79], [-1.76, -3.5, 28.58], [-3.31, -9.71, 28.3], [-3.4, -5.62, 28.13], [-5.01, -9.47, 27.52], [-7.32, -8.28, 27.57], [-7.73, 2.21, 27.25], [-9.3, -0.45, 26.91], [-6.73, -9.96, 27.19], [-2.61, -9.03, 26.86], [-2.67, 1.12, 26.67], [-5.13, 2.2, 26.91], [-6.61, 2.56, 25.96], [-6.71, -9.48, 25.46], [-2.72, -2.07, 24.77], [-3.46, -10.34, 24.92], [-1.38, 0.24, 24.61]], "largest_force_eV_per_A": 0.045}, "notes_on_the_results": {"warnings": ["KAlF₄'s bare levels, and so the dipole, are those of its partly filled plane, and may be far from a real surface's. So may the line-up, where the crystals hardly bond.", "Alone, the slab of KAlF₄ has rearranged, moving an atom of F by 1.2 Å. Its bare levels are that slab's, and the work is measured against it."]}, "run_times": ["structure search with the learned potential PET-MAD and D3 (276 atoms): 1,302 s on 16 vCPUs (AMD EPYC).", "r²SCAN+rVV10 potentials and edges of a bulk crystal in our DFT code, 2 runs (8 to 12 atoms): 5 to 11 s each on 16 vCPUs (AMD EPYC).", "HSE06 band edges of a bulk crystal in our DFT code, 2 runs (8 to 12 atoms): 6 to 9 s each on 16 vCPUs (AMD EPYC).", "r²SCAN+rVV10 relaxation of a slab in our DFT code, 5 runs (108 to 276 atoms): 181 to 1,797 s each on 16 vCPUs (Intel Xeon).", "r²SCAN+rVV10 single point of a slab in our DFT code, 5 runs (108 to 276 atoms): 70 to 332 s each on 16 vCPUs (Intel Xeon)."]}